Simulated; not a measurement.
{"formula": "CdAu2O4", "space_group": "I4_1/a", "property": "effective masses", "method": {"name": "r²SCAN without spin–orbit coupling or phonons, as the bare bands' conductivity masses, averaged over each edge's carriers at 300 K", "program": "The DFT code and BoltzTraP2 26.3.1"}, "notes": ["A carrier's mass is the harmonic mean over directions.", "The distance to the next band is the least at one k-point, among the states within 0.1 eV of the edge.", "Coordinates of k are in the reciprocal axes of the conventional cell.", "The remaining notes are on the crystal's structure and ground state.", "The gap of an oxide of Zn, Cd, In or tetravalent Sn in r²SCAN is often half the real one."], "caution": "Some of these results are doubtful; see the notes after them.", "values": {"electron_mass_mₑ": 3.1, "electron_masses_by_direction_mₑ": {"in the ab plane": 2.5, "along c": 5.1}, "electron_density_of_states_mass_mₑ": 4.5, "effective_density_of_conduction_states_at_300_K_per_cm3": 2.4e+20, "conduction_bottom_at": "near k = (0, 0, 0.25)", "distance_to_the_next_conduction_band_eV": 0.52, "hole_mass_mₑ": 2.1, "hole_masses_by_direction_mₑ": {"in the ab plane": 2.2, "along c": 1.8}, "hole_density_of_states_mass_mₑ": 2.1, "effective_density_of_valence_states_at_300_K_per_cm3": 7.6e+19, "valence_top_at": "Γ", "distance_to_the_next_valence_band_eV": 0.23}, "structure": {"origin_choice": 2, "cell": {"a": 5.941, "c": 10.09}, "sites": [["Cd", "4a", 0, 0.25, 0.125], ["Au", "8d", 0, 0, 0.5], ["O", "16f", 0.1634, 0.0482, 0.3281]], "relaxed_in": "r²SCAN", "starting_structure": "a guess, made by putting other elements into another crystal's structure, and relaxing or resizing it with learned potentials"}, "ground_state": {"method": "r²SCAN", "program": "dft", "energy_above_hull_meV_per_atom": 0, "magnetic_order": "none"}, "notes_on_the_results": {"notes": ["The conduction band comes within 0.02 eV of its bottom at Γ too.", "The gap of these bands, 1.74 eV, is well under HSE06's with spin–orbit coupling, 2.98, so their edges may be other states than the real ones, or have other shapes."], "on_the_method": {"known_error": "We have no test on bands as narrow as its electrons', whose masses depend strongly on the functional, and whose real carriers often hop as small polarons."}}, "run_times": {"this_property": ["r²SCAN single point with band energies, 2 runs (14 atoms, 4×4×4 k-mesh): 7 s (bands at 1 k-point) and 29 s (bands at 48 k-points) on 4 vCPUs.", "r²SCAN single point with band energies, 4 runs (14 atoms, 4×4×4 k-mesh): from 6 s (bands at 83 k-points) to 17 s (bands at 265 k-points) on 16 vCPUs (AMD EPYC), summing to 47 s.", "BoltzTraP2, band interpolation and Boltzmann transport (14 atoms, 6 bands, 372 irreducible k-points): 7 s on 4 vCPUs (AMD EPYC).", "Together these used 15 vCPU-minutes."]}}